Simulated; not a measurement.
{"formula": "GaW4S8", "space_group": "F-43m", "property": "Bader charges", "method": {"name": "r²SCAN, with Bader's analysis of the density", "program": "our DFT code", "known_error": "In our tests on over 100 crystals, our DFT code's and VASP's mean charges of an element differed by 0.01 e in the median, and by about 0.3 e at most, in perchlorates, where our DFT code's match a calculation with all the electrons."}, "notes": ["Sites are numbered by element in the order of the structure's list, and are given only where an element's atoms differ by 0.05 e or more.", "A Bader charge is not an oxidation state: in a salt it's usually smaller, and in an alloy it also counts how the atoms share the space.", "Our own script averages the atoms' charges, and gives any maximum of the density on a bond between two like atoms of a non-metal or metalloid to those atoms.", "Electrons between the atoms, as in an electride, count as an atom's unless the density has a maximum there.", "The values leave out spin–orbit coupling."], "caution": "The crystal's structure or ground state is in some doubt; see the notes after the results.", "structure": {"cell": {"a": 9.762}, "sites": [["Ga", "4a", 0, 0, 0], ["W", "16e", 0.3981, 0.3981, 0.3981], ["S", "16e", 0.1355, 0.1355, 0.1355], ["S", "16e", 0.6344, 0.6344, 0.6344]], "relaxed_in": "r²SCAN", "starting_structure": "a guess, made by putting other elements into another crystal's structure, and relaxing or resizing it with learned potentials"}, "values": {"mean_charges_e": {"Ga": 1.31, "W": 1.38, "S": -0.85}, "charges_of_unlike_sites_e": {"S1": -0.94, "S2": -0.77}, "mean_basin_volumes_Å3": {"Ga": 12.6, "W": 13.2, "S": 20.9}}, "ground_state": {"method": "r²SCAN", "program": "our DFT code", "energy_above_hull_meV_per_atom": 76, "magnetic_order": "ferromagnetic"}, "notes_on_the_results": {"notes": ["The remaining notes are on the crystal's structure and ground state.", "DFT often gives a metal weak moments that the real one lacks, so this one's may not be real.", "The ground state's Fermi level lies about 0.1 eV below a gap of about 1.2 eV, with 1 hole between them for every 13 atoms."]}, "run_times": {"this_property": ["Our DFT code, r²SCAN single point with Bader charges (13 atoms, 7×7×7 k-mesh, spin-polarised): 83 s on 4 vCPUs (Intel Xeon)."]}}